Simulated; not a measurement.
{"formula": "Rb2GdF5", "space_group": "Pnma", "property": "magnetic ground state among collinear orders", "method": {"name": "r²SCAN", "program": "dft", "known_error": "On compounds whose moments are Gd's in our tests, it told rightly whether a magnet has a net moment or is an antiferromagnet in 74 of 88, and gave a net moment to 14 of the 68 antiferromagnets. Its competing phases and elements may have used any of our builds. Put on one zero, their energies agreed within 0.13 meV per atom in nine of ten, but about one magnetic run in fifty ended in another state."}, "notes": ["The moments are spins alone, and a site's is that within a sphere whose radius is about 0.4 of its atom's shortest bond.", "The gap of a halide in r²SCAN is typically 25 to 35% too narrow, by our tests."], "caution": "Some of these results are doubtful; see the notes after them.", "values": {"magnetic_order": "ferromagnetic", "kind_of_order_is_decided_in_this_method": false, "net_moment_μB_per_formula_unit": 7.0, "magnetisation_T": 0.56, "site_moments_μB": {"Gd": 6.84}, "list_of_orders": [{"order": "spins opposed in all of the Gd–Gd pairs at 3.84 Å, none at 6.21 Å and none at 6.87 Å", "energy_meV_per_magnetic_atom": -0.1}, {"order": "spins opposed in all of the Gd–Gd pairs at 3.84 Å, half at 6.21 Å and none at 6.87 Å", "energy_meV_per_magnetic_atom": -0.1}, {"order": "spins opposed in all of the Gd–Gd pairs at 3.84 Å, half at 6.21 Å and all at 6.87 Å", "energy_meV_per_magnetic_atom": -0.1}, {"order": "spins opposed in all of the Gd–Gd pairs at 3.84 Å, all at 6.21 Å and none at 6.87 Å", "energy_meV_per_magnetic_atom": -0.1}, {"order": "parallel spins", "energy_meV_per_magnetic_atom": 0}]}, "structure": {"cell": {"a": 11.286, "b": 7.496, "c": 6.865}, "sites": [["Rb", "8d", 0.1705, 0.0031, 0.0387], ["Gd", "4c", 0.0026, 0.25, 0.5612], ["F", "4c", 0.014, 0.25, 0.8842], ["F", "4c", 0.1648, 0.25, 0.3757], ["F", "4c", 0.3124, 0.25, 0.8469], ["F", "8d", 0.0721, 0.5341, 0.6454]], "relaxed_in": "r²SCAN", "starting_structure": "a guess, made by putting other elements into another crystal's structure, and relaxing or resizing it with learned potentials"}, "ground_state": {"method": "r²SCAN", "program": "dft", "energy_above_hull_meV_per_atom": 0}, "notes_on_the_results": {"notes": ["By their coarse meshes of k-points, the list's energies can be several meV off.", "The lowest orders that were compared lie within 1 meV per magnetic atom of each other, so in this method the crystal would order only below about 10 K, if at all, unless other pairs of spins couple more strongly.", "The magnetic order is undecided, since the lowest states are too close to rank with confidence. One of them has opposed spins and no net moment, and the values are for another.", "No state is clearly lower than this one, of those found from 16 collinear starts. The list's distances and energies, per Gd, are from rougher runs with fewer k-points, on the structure relaxed from parallel spins. With the full k-points, and relaxed only where that promised a gain, the best other state lies 0.1 meV per Gd lower. That is so slight that parallel spins are shown by convention. The list leaves out further states, from 0.0 up."]}}